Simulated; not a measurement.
{"formula": "SrIr2Zn3", "space_group": "P6/mmm", "property": "Bader charges", "method": {"name": "r²SCAN, with Bader's analysis of the density", "program": "our DFT code", "known_error": "In our tests on over 100 crystals, our DFT code's and VASP's mean charges of an element differed by 0.01 e in the median, and by about 0.3 e at most, in perchlorates, where our DFT code's match a calculation with all the electrons."}, "notes": ["Sites are numbered by element in the order of the structure's list, and are given only where an element's atoms differ by 0.05 e or more.", "A Bader charge is not an oxidation state: in a salt it's usually smaller, and in an alloy it also counts how the atoms share the space.", "Our own script averages the atoms' charges, and gives any maximum of the density on a bond between two like atoms of a non-metal or metalloid to those atoms.", "Electrons between the atoms, as in an electride, count as an atom's unless the density has a maximum there.", "The values leave out spin–orbit coupling."], "structure": {"cell": {"a": 9.469, "c": 4.128}, "sites": [["Sr", "1a", 0, 0, 0], ["Sr", "2d", "1/3", "2/3", 0.5], ["Ir", "6l", 0.1811, 0.3622, 0], ["Zn", "3f", 0.5, 0, 0], ["Zn", "6k", 0.2941, 0, 0.5]], "relaxed_in": "r²SCAN", "starting_structure": "a guess, made by putting other elements into another crystal's structure, and relaxing or resizing it with learned potentials"}, "values": {"mean_charges_e": {"Sr": 1.37, "Ir": -1.07, "Zn": 0.25}, "charges_of_unlike_sites_e": {"Sr1": 1.33, "Sr2": 1.39}, "mean_basin_volumes_Å3": {"Sr": 17.4, "Ir": 22.9, "Zn": 14.6}}, "ground_state": {"method": "r²SCAN", "program": "our DFT code", "energy_above_hull_meV_per_atom": 0, "magnetic_order": "none"}, "notes_on_the_results": {"notes": ["The remaining notes are on the crystal's structure and ground state.", "An estimate puts this formula's other structure higher. It rests on a stored DFT result in our DFT code's r²SCAN+rVV10, shifted by a fit to the scale of our DFT code's r²SCAN. Only the shift depends on a structure that a learned potential relaxed."]}, "run_times": {"this_property": ["Our DFT code, r²SCAN single point with Bader charges (18 atoms, 324 k-points): 2.1 min on 4 vCPUs (Intel Xeon)."]}}